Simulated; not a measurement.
{"series": "Adsorption of the hydrides of C, N, O and F on bare CoSi₂(111), ending in a Si–Co–Si trilayer", "what_changes": "the element", "about": "These values are gathered from the members' own records, and the series may have further members that aren't given here. A pair of members is compared in the methods that have both. The methods disagree on it if two put it in opposite orders, each by more than any stated margin, and it's otherwise too close to tell if one is within that margin. Signs are counted likewise. A percentage is null where the mean size is within the margin. Agreement between methods doesn't show that they're right.", "quantities": [{"quantity": "adsorption energy, in eV", "methods_and_checks": ["Plane-wave PAW DFT, with one adsorbate in a periodic slab's cell. A learned potential proposed the poses, r²SCAN+rVV10 relaxed the best, and the other functionals took its lowest structure, which they relaxed again on metals and left as it was elsewhere, so another form may be lower in them. Each value is for the lowest structure found in which the adsorbate stays whole, counted from the clean slab and the free adsorbate, and is negative for binding. A member that reacted in every start, or in effect in its lowest structure, is missing. Reactions weren't searched for and no barrier was calculated, so a member with no remark on a lower product may be only metastable too. Members can also differ in their cell, as each one's coverage shows, and unlike surfaces in their slab's thickness and in how fully they're ended."], "members": [{"member": "CH4", "note": "0.9 per nm²; no bond to the surface; its class is unchecked against measurements", "r²SCAN+rVV10": -0.12, "rev-vdW-DF2": -0.12, "vdW-DF2": -0.13}, {"member": "NH3", "note": "0.9 per nm²; N bonded to the surface's Si at 1.95 Å; its class is unchecked against measurements", "r²SCAN+rVV10": -1.19, "rev-vdW-DF2": -0.97, "vdW-DF2": -0.53, "RPBE": -0.6}, {"member": "H2O", "note": "0.9 per nm²; O bonded to the surface's Si at 1.99 Å; its class is unchecked against measurements", "r²SCAN+rVV10": -0.53, "rev-vdW-DF2": -0.36, "vdW-DF2": -0.16, "RPBE": -0.06}, {"member": "HF", "note": "0.9 per nm²; no bond to the surface; its class is unchecked against measurements", "r²SCAN+rVV10": -0.23, "rev-vdW-DF2": -0.21, "vdW-DF2": -0.19}], "agreement": {"margin": 0.05, "all methods": {"on_each_member's_sign": {"agree": 4, "disagree": 0}, "on_each_pair's_order": {"agree": 4, "disagree": 0, "too_close_to_tell": 2}}, "rev-vdW-DF2 against r²SCAN+rVV10": {"on_each_member's_sign": {"agree": 4, "disagree": 0}, "on_each_pair's_order": {"agree": 6, "disagree": 0}, "mean_difference": 0.103, "mean_absolute_difference_as_percent_of_the_mean_size": 19.8, "mean_absolute_difference_in_changes_between_members_as_percent_of_their_mean_size": 23.1}, "vdW-DF2 against r²SCAN+rVV10": {"on_each_member's_sign": {"agree": 4, "disagree": 0}, "on_each_pair's_order": {"agree": 4, "disagree": 0, "too_close_to_tell": 2}, "mean_difference": 0.265, "mean_absolute_difference_as_percent_of_the_mean_size": 52.2, "mean_absolute_difference_in_changes_between_members_as_percent_of_their_mean_size": 66.7}, "RPBE against r²SCAN+rVV10": {"on_each_member's_sign": {"agree": 2, "disagree": 0}, "on_each_pair's_order": {"agree": 1, "disagree": 0}, "mean_difference": 0.53, "mean_absolute_difference_as_percent_of_the_mean_size": 61.6, "mean_absolute_difference_in_changes_between_members_as_percent_of_their_mean_size": 18.2}}}]}